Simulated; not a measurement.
{"series": "Single impacts of Ar on bare Si(100), with buckled dimers (p(2×2)), after adding 10.2 Cl per nm², along the normal, aimed at a point 0.1 Å from the highest atom, which is Cl", "what_changes": "the impact's energy", "about": "These values are gathered from the members' own records, and the series may have further members that aren't given here. A pair of members is compared in the methods that have both. The methods disagree on it if two put it in opposite orders, each by more than any stated margin, and it's otherwise too close to tell if one is within that margin. Signs are counted likewise. A percentage is null where the mean size is within the margin. Agreement between methods doesn't show that they're right.", "quantities": [{"quantity": "the share of its energy that the projectile takes away, in %", "methods_and_checks": ["Each value is from one trajectory of a neutral atom into a slab at rest, by Born–Oppenheimer dynamics in VASP in the functional that is named. It hasn't been checked against measurements. The periodic cells are small, which can change what leaves and the damage. Such cells were tested against much larger ones with Ar, on a learned potential. Where either cell lost an atom off its top, both lost as many in about 70%. The counts of broken bonds differed by 28% of their mean. Bonds are judged by distance."], "members": [{"member": "15 eV", "note": "In r²SCAN: The Ar is reflected, but lacks 0.01 eV along the normal to get away, and so would fall back, which wasn't followed. Nothing else leaves within 638 fs. Once relaxed, atoms of the slab that have moved by over 1 Å: 4 Si and 2 Cl (the deepest began 4.3 Å beneath the host's top). The furthest move is 4.87 Å. Bonds between its remaining atoms that are broken: 2 Si–Si and 1 Si–Cl. New ones: 1 Si–Si and 1 Si–Cl (2.08 to 2.45 Å).", "r²SCAN": 0.0}, {"member": "25 eV", "note": "In r²SCAN: The Ar is reflected, and keeps 0.10 eV (0.4% of its energy). Nothing else leaves within 505 fs. Once relaxed, atoms of the slab that have moved by over 1 Å: 3 Si and 2 Cl (the deepest began 4.3 Å beneath the host's top). The furthest move is 4.39 Å. Bonds between its remaining atoms that are broken: 1 Si–Si and 1 Si–Cl. New ones: 1 Si–Si and 1 Si–Cl (2.05 to 2.49 Å). Its own record lists a doubt.", "r²SCAN": 0.4}, {"member": "35 eV", "note": "In r²SCAN: The Ar is reflected, but lacks 0.03 eV along the normal to get away, and so would fall back, which wasn't followed. Knocked off the top: SiCl₂. Once relaxed, atoms of the slab that have moved by over 1 Å: 2 Si and 4 Cl (the deepest began 3.0 Å beneath the host's top), of which 1 took a like atom's place. The furthest move is 4.24 Å. Bonds between its remaining atoms that are broken: 2 Si–Si. New ones: 3 Si–Si and 1 Si–Cl (2.10 to 2.60 Å). Its own record lists a doubt.", "r²SCAN": 0.0}, {"member": "50 eV", "note": "It's left out, since the projectile would probably have been hit again, had it not been taken out of the cell. In r²SCAN: Knocked off the top: SiCl₂. Its own record lists a doubt."}]}, {"quantity": "the projectile's greatest depth beneath the host's highest atom, in Å", "methods_and_checks": ["Each value is from one trajectory of a neutral atom into a slab at rest, by Born–Oppenheimer dynamics in VASP in the functional that is named. It hasn't been checked against measurements."], "members": [{"member": "15 eV", "r²SCAN": -2.37}, {"member": "25 eV", "note": "Its own record lists a doubt.", "r²SCAN": -2.11}, {"member": "35 eV", "note": "Its own record lists a doubt.", "r²SCAN": -1.92}, {"member": "50 eV", "note": "Its own record lists a doubt.", "r²SCAN": -1.7}]}, {"quantity": "the greatest kinetic energy of any of the slab's atoms, in eV", "methods_and_checks": ["Each value is from one trajectory of a neutral atom into a slab at rest, by Born–Oppenheimer dynamics in VASP in the functional that is named. It hasn't been checked against measurements."], "members": [{"member": "15 eV", "r²SCAN": 12.02}, {"member": "25 eV", "note": "Its own record lists a doubt.", "r²SCAN": 21.06}, {"member": "35 eV", "note": "Its own record lists a doubt.", "r²SCAN": 30.18}, {"member": "50 eV", "note": "Its own record lists a doubt.", "r²SCAN": 44.42}]}, {"quantity": "the potential energy at the step with the greatest force on the projectile, in eV", "methods_and_checks": ["Single points in VASP on structures from one r²SCAN trajectory for each member, counted from the slab at rest and the projectile far away. All the methods share those structures, and what an impact leaves is partly chance, so their agreement doesn't make a jump between members a trend. No such energy has been checked against a measurement."], "members": [{"member": "15 eV", "r²SCAN": 7.4, "r²SCAN+rVV10": 7.32, "PBEsol": 6.83, "RPBE": 7.5}, {"member": "25 eV", "note": "Its own record lists a doubt.", "r²SCAN": 12.6, "r²SCAN+rVV10": 12.49, "PBEsol": 11.79, "RPBE": 12.65}, {"member": "35 eV", "note": "Its own record lists a doubt.", "r²SCAN": 17.46, "r²SCAN+rVV10": 17.35, "PBEsol": 16.49, "RPBE": 17.46}, {"member": "50 eV", "note": "Its own record lists a doubt.", "r²SCAN": 24.75, "r²SCAN+rVV10": 24.62, "PBEsol": 23.57, "RPBE": 24.71}], "agreement": {"margin": 0.2, "all methods": {"on_each_member's_sign": {"agree": 4, "disagree": 0}, "on_each_pair's_order": {"agree": 6, "disagree": 0}}, "r²SCAN+rVV10 against r²SCAN": {"on_each_member's_sign": {"agree": 4, "disagree": 0}, "on_each_pair's_order": {"agree": 6, "disagree": 0}, "mean_difference": -0.107, "mean_absolute_difference_as_percent_of_the_mean_size": 0.7, "mean_absolute_difference_in_changes_between_members_as_percent_of_their_mean_size": 0.3}, "PBEsol against r²SCAN": {"on_each_member's_sign": {"agree": 4, "disagree": 0}, "on_each_pair's_order": {"agree": 6, "disagree": 0}, "mean_difference": -0.883, "mean_absolute_difference_as_percent_of_the_mean_size": 5.7, "mean_absolute_difference_in_changes_between_members_as_percent_of_their_mean_size": 3.5}, "RPBE against r²SCAN": {"on_each_member's_sign": {"agree": 4, "disagree": 0}, "on_each_pair's_order": {"agree": 6, "disagree": 0}, "mean_difference": 0.0275, "mean_absolute_difference_as_percent_of_the_mean_size": 0.3, "mean_absolute_difference_in_changes_between_members_as_percent_of_their_mean_size": 0.8}}}, {"quantity": "the lasting energy of the relaxed slab and of all that left it, in eV", "methods_and_checks": ["Single points in VASP on structures from one r²SCAN trajectory for each member, counted from the slab at rest and the projectile far away. All the methods share those structures, and what an impact leaves is partly chance, so their agreement doesn't make a jump between members a trend. No such energy has been checked against a measurement. The periodic cells are small, which can change what leaves and the damage. Such cells were tested against much larger ones with Ar, on a learned potential. Where either cell lost an atom off its top, both lost as many in about 70%. The counts of broken bonds differed by 28% of their mean. Bonds are judged by distance."], "members": [{"member": "15 eV", "note": "One k-point couples the damage to its periodic images, so each method's value includes +0.14 eV, by which a shifted 2×2 mesh changes r²SCAN's on the same structures.", "r²SCAN": 3.71, "r²SCAN+rVV10": 3.64, "PBEsol": 3.37, "RPBE": 3.84}, {"member": "25 eV", "note": "One k-point couples the damage to its periodic images, so each method's value includes +0.16 eV, by which a shifted 2×2 mesh changes r²SCAN's on the same structures. Its own record lists a doubt.", "r²SCAN": 3.94, "r²SCAN+rVV10": 3.85, "PBEsol": 3.36, "RPBE": 3.89}, {"member": "35 eV", "note": "One k-point couples the damage to its periodic images, so each method's value includes +0.13 eV, by which a shifted 2×2 mesh changes r²SCAN's on the same structures. Its own record lists a doubt.", "r²SCAN": 5.16, "r²SCAN+rVV10": 5.43, "PBEsol": 4.5, "RPBE": 4.19}, {"member": "50 eV", "note": "One k-point couples the damage to its periodic images, so each method's value includes +0.51 eV, by which a shifted 2×2 mesh changes r²SCAN's on the same structures. Its own record lists a doubt.", "r²SCAN": 7.22, "r²SCAN+rVV10": 7.52, "PBEsol": 6.25, "RPBE": 5.8}], "agreement": {"margin": 0.3, "all methods": {"on_each_member's_sign": {"agree": 4, "disagree": 0}, "on_each_pair's_order": {"agree": 4, "disagree": 0, "too_close_to_tell": 2}}, "r²SCAN+rVV10 against r²SCAN": {"on_each_member's_sign": {"agree": 4, "disagree": 0}, "on_each_pair's_order": {"agree": 5, "disagree": 0, "too_close_to_tell": 1}, "mean_difference": 0.102, "mean_absolute_difference_as_percent_of_the_mean_size": 3.6, "mean_absolute_difference_in_changes_between_members_as_percent_of_their_mean_size": 12.9}, "PBEsol against r²SCAN": {"on_each_member's_sign": {"agree": 4, "disagree": 0}, "on_each_pair's_order": {"agree": 5, "disagree": 0, "too_close_to_tell": 1}, "mean_difference": -0.637, "mean_absolute_difference_as_percent_of_the_mean_size": 12.7, "mean_absolute_difference_in_changes_between_members_as_percent_of_their_mean_size": 16.8}, "RPBE against r²SCAN": {"on_each_member's_sign": {"agree": 4, "disagree": 0}, "on_each_pair's_order": {"agree": 4, "disagree": 0, "too_close_to_tell": 2}, "mean_difference": -0.577, "mean_absolute_difference_as_percent_of_the_mean_size": 12.8, "mean_absolute_difference_in_changes_between_members_as_percent_of_their_mean_size": 47.4}}}]}